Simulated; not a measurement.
{"material": "Pbam PbZrO₃(100) on P-4m2 HgCdTe₂(100) [zincblende (110)]", "family": "junctions of semiconductors and insulators", "design": {"substrate": "HgCdTe2", "film": "PbZrO3", "fit": 1}, "method": "One abrupt interface between two stoichiometric slabs in vacuum, at 0 K, with the film strained to the substrate. Indices are on the axes of each space group's standard setting. Each crystal was relaxed beforehand in r²SCAN+rVV10 in VASP. The learned potential PET-MAD ranked its faces and endings, and with D3 chose the arrangement, and but for magnetic metals and some other magnets set the film's thinning and inner displacements and each slab's far face, which DFT holds as they are. r²SCAN+rVV10 in our DFT code (PAW, 480 eV, dipole correction) relaxed up to 6 Å on each side of the interface, and the same atoms of each slab alone, for up to three pairs of endings. The values are those of the pair with the highest work of separation less the cost of its two cuts, which is the potential's less what the bare slabs gain in DFT. Band edges are those of the unstrained bulk crystals in HSE06, plus any spin–orbit shift from r²SCAN in VASP, lined up by the atoms' potentials in each slab's middle, and followed to the interface along any field there.", "check_against_measurements": {"summary": "The valence offsets were compared with published measurements on 103 pairs, whatever face was measured, and the conduction offsets on 40, many of them derived from measured gaps. They were 0.91 and 0.93 eV off (root mean square). Half of the valence offsets were within 0.38 eV, but 19 missed by over 1 eV, and the worst by 3.9 eV. Sorted afterwards, those with a face that is said to be made neutral by a partly filled plane, or with a warning of a field, did no better than predicting no change, and those with a gap of over 6 eV were about 1.2 eV off. The work and the dipole are unchecked. About a fifth of the library was added after this comparison: most of its magnets, ordered alloys and semimetals, every crystal of over 24 atoms, and those with Pr, Nd or a noble gas.", "properties": {"valence offset": {"bar": "missed, with a mean error in a change of 0.92 eV, against a bar of 0.35 and 1.76 for predicting no change", "least_change_taken_as_resolved": "0.95 eV"}, "conduction offset": {"bar": "missed, with a mean error in a change of 0.70 eV, against a bar of 0.35 and 1.42 for predicting no change", "least_change_taken_as_resolved": "0.95 eV"}}}, "warnings": ["Spin–orbit coupling may close or invert HgCdTe₂'s gap, which these edges don't allow for, so they may be out by a few tenths of an eV.", "Under this face, HgCdTe₂'s ordered cell has planes with unlike shares of Hg and Cd, where a random alloy's are alike. So its bare levels and the values belong to this ordering and ending, and needn't be the alloy's.", "HgCdTe₂ is a small ordered cell, which stands for a crystal whose mixed atoms are usually disordered. Its gap and band edges may differ from a random one's by a few tenths of an eV.", "Only those faces of PbZrO₃ that have small cells were tried, so it may have one of lower energy.", "Nothing tests how far the two crystals would react in time, or whether this interface could be grown. Other faces, endings or oxygen contents can give very different values."], "caution": "Some of these results are doubtful; see the notes after them.", "substrate": {"formula": "HgCdTe2", "space_group": "P-4m2", "lattice_lengths_A": [4.609, 4.609, 6.555], "face": "(100)", "cells_in_the_ending": 1, "outer_planes_before_relaxing": "CdTe, HgTe at 2.3 Å", "on_the_relaxed_bare_face": "each element's outermost atom lies at a depth of 0.0 Å for Te, 0.8 Å for Cd and 2.4 Å for Hg", "hse06_gap_eV": 0.43, "r2scan_rvv10_gap_without_spin_orbit_coupling_eV": 0.29, "spin_orbit_coupling_included": true, "bare_ionisation_energy_eV": 5.1, "bare_electron_affinity_eV": 4.67}, "film": {"formula": "PbZrO3", "space_group": "Pbam", "lattice_lengths_A": [5.88, 11.804, 8.193], "face": "(100)", "cells_in_the_ending": 1, "outer_planes_before_relaxing": "PbO₂, PbZr₂ at 0.4 Å, O₆ at 1.7 Å, O₂ at 1.9 Å (the cut goes through a plane of Pb₂Zr₄O₂, and leaves it partly filled, with PbZr₂O₂)", "on_the_relaxed_bare_face": "each element's outermost atom lies at a depth of 0.0 Å for O, 0.7 Å for Zr and 0.7 Å for Pb", "note": "The lattice lengths are the unstrained crystal's, and the bare levels the strained film's.", "hse06_gap_eV": 3.53, "r2scan_rvv10_gap_without_spin_orbit_coupling_eV": 3.12, "spin_orbit_coupling_included": true, "bare_ionisation_energy_eV": 5.4, "bare_electron_affinity_eV": 1.87}, "fit": "1 cell of PbZrO₃(100) on 3 of HgCdTe₂(100), with [001] along [011], in 90.6 Å² and 200 atoms; the film is strained by −2.2% and −4.2% in the plane and +3.1% along its normal", "values": {"valence_offset_eV": -0.84, "conduction_offset_eV": 2.26, "work_of_separation_J_per_m2": 0.34, "shortest_distance_across_A": 2.22, "interface_dipole_eV": -0.54, "alignment": "straddling (type I), with the lower conduction edge in HgCdTe₂ and the higher valence edge in HgCdTe₂"}, "standard_errors": {}, "definitions": {"valence_offset_eV": "The film's valence edge less the substrate's.", "conduction_offset_eV": "The film's conduction edge less the substrate's.", "work_of_separation_J_per_m2": "The energy to part the interface into two relaxed slabs, with the film still strained.", "shortest_distance_across_A": "The shortest distance between an atom of the substrate and one of the film.", "interface_dipole_eV": "How far joining raises the film's levels against the substrate's, from where a common vacuum level puts them."}, "search": ["the learned potential PET-MAD, with D3's dispersion, relaxed 64 placings of 4 pairs of endings, and has a work of separation of 0.40 J/m² for this one", "HgCdTe₂ ends, before relaxing and in one cell of its face, in CdTe, HgTe at 2.3 Å", "PbZrO₃ ends, before relaxing and in one cell of its face, in PbO₂, PbZr₂ at 0.4 Å, O₆ at 1.7 Å, O₂ at 1.9 Å (the cut goes through a plane of Pb₂Zr₄O₂, and leaves it partly filled, with PbZr₂O₂)", "HgCdTe₂'s indices are on its ordered cell's axes, and its (100) is the (110) face of its parent zincblende"], "other_endings": ["in the same DFT with PbZrO₃ ending in O₂, Pb₂Zr₂ at 0.4 Å, O₆ at 1.7 Å, O₂ at 1.9 Å (the cut goes through a plane of Pb₃Zr₄O₃, and leaves it partly filled, with Pb₂Zr₂O), which ranks 0.04 J/m² behind: valence offset −0.79 eV, conduction offset +2.31 eV, dipole −0.29 eV and work of separation 0.34 J/m², with a bare ionisation energy of 5.60 eV for PbZrO₃ and O–Cd nearest across (its joined cell's furthest atom, of Cd, moved 0.91 Å)", "in the same DFT with HgCdTe₂ ending in HgTe, CdTe at 2.3 Å, which ranks 0.08 J/m² behind: valence offset −0.14 eV, conduction offset +2.96 eV, dipole +0.05 eV and work of separation 0.26 J/m², with a bare ionisation energy of 5.21 eV for HgCdTe₂ and O–Te nearest across (its joined cell's furthest atom, of Hg, moved 0.77 Å; less sure, for charge in r²SCAN's own bands)"], "bonding": "shortest distance across 2.22 Å (O–Cd, the film's atom first); contacts within 1.17 times their covalent radii and 0.7 Å of both atoms' shortest: O–Cd 1.1 per nm² at 2.22 Å, Zr–Te 2.2 per nm² at 3.06–3.55 Å, Zr–Cd 1.1 per nm² at 3.67 Å", "structure": {"cell_A": [[4.609, 6.555, 0.0], [-9.218, 6.555, 0.0], [0.0, 0.0, 60.48]], "symbols": "Hg Te Cd Te Hg Te Cd Te Hg Te Cd Te Hg Te Cd Te Hg Te Cd Te Hg Te Cd Te Hg Te Cd Te Hg Te Cd Te Hg Te Cd Te Hg Te Cd Te Hg Te Cd Te Hg Te Cd Te Hg Te Cd Te Hg Te Cd Te Hg Te Cd Te O Pb O Zr Zr Pb O O O O O O O O O Pb Pb O Zr Zr Zr Zr O Pb Pb O O O O O O O O O O Pb Pb O Zr Zr Zr Zr O Pb Pb O O O O O O O O O O Pb Pb O Zr Zr Zr Zr O Pb Pb O O O O O O O O O O Pb Pb O Zr Zr Zr Zr O Pb Pb O O O O O O O O O O Pb Pb O Zr Zr Zr Zr O Pb Pb O O O O O O O O O O Pb Pb O Zr Zr Zr Zr O Pb Pb O O O O O O O O O Pb Zr Zr O Pb O", "substrate_atoms": 60, "positions_from_the_learned_potential_A": [[-4.61, 6.11, 8.69], [-2.31, 11.33, 7.89], [-2.3, 9.91, 10.33], [-4.61, 8.26, 10.44], [-4.61, 6.56, 12.72], [-2.3, 11.46, 12.72], [-2.3, 9.83, 15.02], [-4.61, 8.2, 15.02], [-4.61, 6.56, 17.32], [-2.3, 11.46, 17.32], [-2.3, 9.83, 19.63], [-4.61, 8.2, 19.63], [-4.61, 6.56, 21.93], [-2.3, 11.46, 21.93], [-2.3, 9.83, 24.24], [-4.61, 8.2, 24.24], [-4.71, 7.0, 26.82], [-6.73, 4.86, 26.61], [-2.34, 9.35, 28.5], [-4.74, 8.24, 29.34], [-4.61, 12.66, 8.69], [2.3, 4.78, 7.89], [2.31, 3.36, 10.33], [0.0, 1.7, 10.44], [0.0, 0.0, 12.72], [2.3, 4.91, 12.72], [2.3, 3.28, 15.02], [-0.0, 1.65, 15.02], [0.0, 0.0, 17.32], [2.3, 4.91, 17.32], [2.3, 3.28, 19.63], [-0.0, 1.65, 19.63], [0.0, 0.0, 21.93], [2.3, 4.91, 21.93], [2.3, 3.28, 24.24], [-0.0, 1.65, 24.24], [-4.53, 12.7, 26.16], [2.26, 4.91, 26.52], [2.17, 3.33, 28.83], [0.1, 1.54, 28.31], [-0.0, 6.11, 8.69], [-2.31, 4.78, 7.89], [-2.3, 3.36, 10.33], [0.0, 8.26, 10.44], [0.0, 6.56, 12.72], [-2.3, 4.91, 12.72], [-2.3, 3.28, 15.02], [0.0, 8.2, 15.02], [0.0, 6.56, 17.32], [-2.3, 4.91, 17.32], [-2.3, 3.28, 19.63], [0.0, 8.2, 19.63], [0.0, 6.56, 21.93], [-2.3, 4.91, 21.93], [-2.3, 3.28, 24.24], [0.0, 8.2, 24.24], [-0.04, 6.6, 26.58], [-2.45, 5.12, 26.45], [-2.32, 2.83, 27.95], [0.09, 8.05, 29.02], [-1.71, 5.9, 52.59], [0.79, 4.12, 51.81], [0.53, 9.22, 52.5], [-2.92, 4.32, 51.92], [-0.64, 7.57, 51.92], [-2.04, 11.03, 51.58], [-4.18, 5.17, 50.77], [-1.85, 8.47, 50.77], [-3.87, 10.48, 50.35], [-6.74, 6.39, 50.36], [0.49, 6.59, 50.67], [-1.62, 3.59, 50.67], [2.46, 4.64, 50.46], [0.87, 2.37, 50.47], [-4.13, 7.61, 49.11], [-3.99, 12.42, 49.11], [-6.37, 9.23, 49.36], [-1.4, 10.59, 49.1], [1.69, 5.93, 49.08], [-0.6, 2.66, 49.09], [-2.95, 9.2, 49.01], [-5.24, 5.96, 49.02], [3.1, 7.4, 49.06], [-1.85, 5.99, 48.79], [0.45, 9.27, 48.67], [0.17, 4.56, 48.59], [-1.64, 8.14, 47.74], [-3.8, 5.08, 47.74], [-1.86, 3.11, 47.43], [0.86, 6.97, 47.44], [-6.44, 6.49, 47.43], [-3.84, 10.17, 47.43], [0.74, 2.06, 47.51], [2.7, 4.86, 47.52], [-1.45, 5.71, 46.34], [2.84, 7.58, 46.31], [0.6, 4.24, 46.27], [0.25, 9.41, 46.2], [-7.5, 7.55, 46.07], [-5.19, 10.83, 46.07], [-2.89, 4.28, 45.97], [-0.58, 7.56, 45.96], [-4.36, 12.69, 45.84], [-4.01, 7.52, 45.76], [-1.77, 10.85, 45.73], [-6.06, 8.99, 45.7], [-3.99, 5.37, 44.65], [-1.98, 8.22, 44.65], [-3.84, 10.31, 44.5], [-6.56, 6.44, 44.51], [0.68, 6.9, 44.51], [-1.86, 3.3, 44.5], [2.8, 4.83, 44.35], [0.79, 1.97, 44.35], [-4.34, 7.76, 43.3], [-4.03, 12.45, 43.28], [-6.4, 9.23, 43.24], [-1.44, 10.62, 43.17], [1.7, 5.93, 43.04], [-0.61, 2.65, 43.04], [-2.91, 9.2, 42.93], [-5.21, 5.92, 42.93], [3.17, 7.34, 42.82], [-1.79, 5.96, 42.73], [0.58, 9.18, 42.69], [0.27, 4.48, 42.67], [-1.81, 8.11, 41.62], [-3.82, 5.26, 41.62], [-1.95, 3.16, 41.47], [0.76, 7.04, 41.48], [-6.47, 6.58, 41.48], [-3.94, 10.18, 41.47], [0.62, 2.09, 41.32], [2.63, 4.95, 41.32], [-1.45, 5.71, 40.27], [2.84, 7.58, 40.24], [0.6, 4.24, 40.21], [0.25, 9.41, 40.13], [-7.5, 7.55, 40.01], [-5.19, 10.83, 40.01], [-2.89, 4.28, 39.9], [-0.58, 7.56, 39.9], [-4.36, 12.69, 39.77], [-4.01, 7.52, 39.7], [-1.77, 10.85, 39.66], [-6.06, 8.99, 39.64], [-3.99, 5.37, 38.59], [-1.98, 8.22, 38.59], [-3.84, 10.31, 38.44], [-6.56, 6.44, 38.45], [0.68, 6.9, 38.44], [-1.86, 3.3, 38.44], [2.8, 4.83, 38.28], [0.79, 1.97, 38.29], [-4.34, 7.76, 37.24], [-4.03, 12.45, 37.22], [-6.4, 9.23, 37.18], [-1.44, 10.62, 37.1], [1.7, 5.93, 36.98], [-0.61, 2.65, 36.98], [-2.91, 9.2, 36.87], [-5.21, 5.92, 36.87], [3.17, 7.34, 36.75], [-1.75, 5.92, 36.57], [0.64, 9.12, 36.79], [0.33, 4.44, 36.61], [-2.01, 8.14, 35.35], [-3.91, 5.36, 35.38], [-2.09, 3.27, 35.57], [0.58, 7.11, 35.6], [-6.61, 6.54, 35.54], [-3.95, 10.35, 35.55], [0.44, 2.01, 35.23], [2.63, 5.22, 35.14], [-1.35, 5.6, 34.36], [2.94, 7.47, 34.25], [0.67, 4.24, 34.12], [0.36, 9.31, 33.77], [-7.45, 7.58, 33.97], [-5.13, 10.8, 33.91], [-2.88, 4.24, 33.84], [-0.62, 7.53, 33.85], [-4.41, 12.76, 33.67], [-4.03, 7.53, 33.46], [-1.71, 10.94, 33.86], [-6.19, 9.12, 34.05], [-3.8, 5.45, 32.49], [-1.98, 7.6, 32.33], [-3.58, 10.32, 32.63], [-6.51, 6.32, 32.63], [0.68, 6.46, 32.65], [-1.59, 3.81, 32.2], [3.06, 4.85, 32.09], [0.84, 1.93, 32.25], [-3.72, 12.26, 31.38], [1.78, 5.94, 31.16], [-0.43, 2.64, 31.07], [2.95, 7.57, 30.96], [-2.29, 5.89, 30.95], [0.76, 4.32, 30.29]], "relaxed_positions_A": [[-4.61, 6.11, 8.69], [-2.31, 11.33, 7.89], [-2.3, 9.91, 10.33], [-4.61, 8.26, 10.44], [-4.61, 6.56, 12.72], [-2.3, 11.46, 12.72], [-2.3, 9.83, 15.02], [-4.61, 8.2, 15.02], [-4.61, 6.56, 17.32], [-2.3, 11.46, 17.32], [-2.3, 9.83, 19.63], [-4.61, 8.2, 19.63], [-4.61, 6.56, 21.93], [-2.3, 11.46, 21.93], [-2.3, 9.83, 24.24], [-4.61, 8.2, 24.24], [-4.69, 7.04, 26.84], [-6.74, 4.89, 26.57], [-2.39, 9.42, 28.48], [-4.76, 8.25, 29.34], [-4.61, 12.66, 8.69], [2.3, 4.78, 7.89], [2.31, 3.36, 10.33], [0.0, 1.7, 10.44], [0.0, 0.0, 12.72], [2.3, 4.91, 12.72], [2.3, 3.28, 15.02], [0.0, 1.65, 15.02], [0.0, 0.0, 17.32], [2.3, 4.91, 17.32], [2.3, 3.28, 19.63], [0.0, 1.65, 19.63], [0.0, 0.0, 21.93], [2.3, 4.91, 21.93], [2.3, 3.28, 24.24], [0.0, 1.65, 24.24], [-4.56, 12.71, 26.22], [2.22, 4.93, 26.51], [2.18, 3.34, 28.85], [0.06, 1.65, 28.21], [-0.0, 6.11, 8.69], [-2.31, 4.78, 7.89], [-2.3, 3.36, 10.33], [0.0, 8.26, 10.44], [0.0, 6.56, 12.72], [-2.3, 4.91, 12.72], [-2.3, 3.28, 15.02], [0.0, 8.2, 15.02], [0.0, 6.56, 17.32], [-2.3, 4.91, 17.32], [-2.3, 3.28, 19.63], [0.0, 8.2, 19.63], [0.0, 6.56, 21.93], [-2.3, 4.91, 21.93], [-2.3, 3.28, 24.24], [0.0, 8.2, 24.24], [-0.05, 6.68, 26.68], [-2.45, 5.16, 26.4], [-2.38, 2.89, 27.96], [0.04, 8.16, 29.07], [-1.68, 5.87, 52.6], [0.82, 4.09, 51.83], [0.55, 9.2, 52.52], [-2.9, 4.29, 51.94], [-0.61, 7.54, 51.93], [-2.02, 11.0, 51.59], [-4.15, 5.14, 50.79], [-1.83, 8.44, 50.79], [-3.84, 10.45, 50.36], [-6.72, 6.36, 50.37], [0.52, 6.56, 50.69], [-1.59, 3.56, 50.69], [2.49, 4.61, 50.48], [0.89, 2.34, 50.48], [-4.1, 7.58, 49.12], [-3.97, 12.39, 49.12], [-6.35, 9.2, 49.38], [-1.38, 10.56, 49.11], [1.71, 5.9, 49.1], [-0.58, 2.63, 49.1], [-2.93, 9.18, 49.03], [-5.21, 5.93, 49.03], [3.13, 7.37, 49.08], [-1.82, 5.96, 48.8], [0.48, 9.24, 48.69], [0.2, 4.53, 48.61], [-1.62, 8.11, 47.76], [-3.78, 5.05, 47.75], [-1.83, 3.08, 47.45], [0.88, 6.95, 47.45], [-6.41, 6.46, 47.45], [-3.82, 10.14, 47.44], [0.76, 2.03, 47.53], [2.72, 4.83, 47.53], [-1.43, 5.68, 46.35], [2.87, 7.55, 46.32], [0.62, 4.21, 46.29], [0.28, 9.38, 46.21], [-7.47, 7.52, 46.09], [-5.17, 10.8, 46.09], [-2.86, 4.25, 45.98], [-0.56, 7.53, 45.98], [-4.33, 12.66, 45.85], [-3.99, 7.49, 45.78], [-1.74, 10.82, 45.74], [-6.04, 8.96, 45.72], [-3.96, 5.34, 44.67], [-1.96, 8.19, 44.67], [-3.82, 10.28, 44.52], [-6.53, 6.41, 44.53], [0.7, 6.87, 44.52], [-1.84, 3.27, 44.52], [2.83, 4.8, 44.36], [0.82, 1.94, 44.37], [-4.32, 7.73, 43.32], [-4.01, 12.42, 43.3], [-6.38, 9.2, 43.26], [-1.42, 10.59, 43.18], [1.72, 5.9, 43.06], [-0.58, 2.62, 43.06], [-2.89, 9.17, 42.95], [-5.19, 5.89, 42.95], [3.19, 7.31, 42.83], [-1.76, 5.93, 42.75], [0.6, 9.15, 42.71], [0.29, 4.45, 42.68], [-1.78, 8.08, 41.64], [-3.79, 5.23, 41.63], [-1.93, 3.13, 41.48], [0.79, 7.01, 41.49], [-6.45, 6.55, 41.49], [-3.91, 10.15, 41.49], [0.64, 2.06, 41.33], [2.65, 4.92, 41.34], [-1.43, 5.68, 40.29], [2.87, 7.55, 40.26], [0.62, 4.21, 40.22], [0.28, 9.38, 40.15], [-7.47, 7.52, 40.02], [-5.17, 10.8, 40.02], [-2.86, 4.25, 39.92], [-0.56, 7.53, 39.91], [-4.33, 12.66, 39.79], [-3.99, 7.49, 39.71], [-1.74, 10.82, 39.68], [-6.04, 8.96, 39.65], [-3.96, 5.34, 38.6], [-1.96, 8.19, 38.6], [-3.82, 10.28, 38.45], [-6.53, 6.41, 38.46], [0.7, 6.87, 38.46], [-1.84, 3.27, 38.45], [2.83, 4.8, 38.3], [0.82, 1.94, 38.3], [-4.32, 7.73, 37.25], [-4.01, 12.42, 37.23], [-6.38, 9.2, 37.19], [-1.42, 10.59, 37.12], [1.72, 5.9, 36.99], [-0.58, 2.62, 36.99], [-2.89, 9.17, 36.88], [-5.19, 5.89, 36.88], [3.19, 7.31, 36.77], [-1.72, 5.88, 36.59], [0.67, 9.09, 36.87], [0.36, 4.41, 36.59], [-2.01, 8.11, 35.33], [-3.88, 5.36, 35.38], [-2.08, 3.24, 35.6], [0.6, 7.1, 35.61], [-6.58, 6.52, 35.54], [-3.94, 10.32, 35.56], [0.44, 1.97, 35.22], [2.65, 5.19, 35.14], [-1.33, 5.57, 34.36], [2.96, 7.45, 34.28], [0.7, 4.19, 34.14], [0.37, 9.29, 33.77], [-7.43, 7.54, 33.97], [-5.1, 10.76, 33.93], [-2.85, 4.2, 33.88], [-0.58, 7.5, 33.86], [-4.39, 12.73, 33.68], [-3.97, 7.49, 33.6], [-1.7, 10.91, 33.88], [-6.21, 9.12, 33.98], [-3.78, 5.44, 32.54], [-1.97, 7.58, 32.37], [-3.56, 10.3, 32.64], [-6.51, 6.28, 32.63], [0.7, 6.44, 32.63], [-1.59, 3.79, 32.2], [3.1, 4.84, 32.08], [0.82, 1.85, 32.21], [-3.71, 12.23, 31.4], [1.81, 5.91, 31.16], [-0.45, 2.62, 31.07], [2.93, 7.57, 30.85], [-2.29, 5.87, 31.02], [0.78, 4.3, 30.28]], "largest_force_eV_per_A": 0.078}, "notes_on_the_results": {"warnings": ["In the slab of PbZrO₃, the elements' potentials have shifted from the bulk's by amounts that differ by 0.34 eV, and their mean places its edges.", "PbZrO₃'s bare levels, and so the dipole, are those of its partly filled plane, and may be far from a real surface's. So may the line-up, where the crystals hardly bond."]}, "run_times": ["structure search with the learned potential PET-MAD and D3 (200 atoms): 667 s on 16 vCPUs (AMD EPYC).", "r²SCAN+rVV10 potentials and edges of a bulk crystal in our DFT code, 2 runs (4 to 40 atoms): 4 to 16 s each on 16 vCPUs (AMD EPYC, Intel Xeon).", "HSE06 band edges of a bulk crystal in our DFT code (4 atoms): 8 s on 16 vCPUs (AMD EPYC).", "HSE06 band edges of a bulk crystal in our DFT code (40 atoms): 50 s on 60 vCPUs (AMD EPYC).", "r²SCAN+rVV10 relaxation of a slab in our DFT code, 7 runs (60 to 200 atoms): 132 to 2,317 s each on 16 vCPUs (AMD EPYC, Intel Xeon).", "r²SCAN+rVV10 single point of a slab in our DFT code, 7 runs (60 to 200 atoms): 75 to 792 s each on 16 vCPUs (AMD EPYC, Intel Xeon)."]}